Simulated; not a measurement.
{"material": "Fm-3m Pd(111) on Fd-3m Y₂Ti₂O₇(110)", "family": "metals on semiconductors and insulators", "design": {"substrate": "Y2Ti2O7", "film": "Pd", "fit": 1}, "method": "One abrupt interface between two stoichiometric slabs in vacuum, at 0 K, with the film strained to the substrate. Indices are on the axes of each space group's standard setting. Each crystal was relaxed beforehand in r²SCAN+rVV10 in VASP. The learned potential PET-MAD ranked its faces and endings, and with D3 chose the arrangement, and but for magnetic metals and some other magnets set the film's thinning and inner displacements and each slab's far face, which DFT holds as they are. r²SCAN+rVV10 in our DFT code (PAW, 480 eV, dipole correction) relaxed up to 6 Å on each side of the interface, and the same atoms of each slab alone, for up to three pairs of endings. The values are those of the pair with the highest work of separation less the cost of its two cuts, which is the potential's less what the bare slabs gain in DFT. Band edges are those of the unstrained bulk crystals in HSE06, plus any spin–orbit shift from r²SCAN in VASP, lined up by the atoms' potentials in each slab's middle, and followed to the interface along any field there.", "check_against_measurements": {"summary": "The barriers were compared with published measurements on 249 pairs, whatever face was measured and with a pair's two barriers related by its measured gap, and were 0.45 eV off for electrons and 0.53 for holes (root mean square), with the largest misses on wide gaps. Their differences between two substrates under one metal beat predicting none, though for electrons only narrowly without the gaps of over 5 eV, but those between two metals on one substrate didn't: they were 0.44 eV off against 0.38, though 70% of those measured at 0.2 eV or more had the right sign. The works were compared with those of 62 pairs, mostly from liquid drops on ceramics or glass and then raised by 28% (the median by which the solid metals' calculated surface energies exceed their liquids' measured surface tensions), and were 0.76 J/m² too high on average, most of all on nitrides, SiC and diamond, and their differences were worse than predicting none (1.04 against 0.54 J/m²). The dipole is unchecked. Where two metals' barriers were calculated to differ by 0.65 eV or more, the measured difference was typically a third of that, so a ranking of metals is the calculation's, and may not hold in real contacts. The 25 electron barriers that were calculated at 0.6 eV or less, with 1.5 eV or more for holes, were 0.5 eV too low on average. About a fifth of the library was added after this comparison: most of its magnets, ordered alloys and semimetals, every crystal of over 24 atoms, and those with Pr, Nd or a noble gas. Eleven electron barriers with those metals, seven of them Cr's, were then 0.77 eV off, or 0.43 without Cr on BN, which was 2.2 eV too low. Three more were stopped unfinished.", "properties": {"electron barrier": {"bar": "missed, with an error in a change of substrate of 0.63 eV, against a bar of 0.40 and 1.31 for predicting no change", "least_change_taken_as_resolved": "0.65 eV"}, "hole barrier": {"bar": "missed, with an error in a change of substrate of 0.80 eV, against a bar of 0.40 and 1.71 for predicting no change", "least_change_taken_as_resolved": "0.8 eV"}}, "failed": {"a barrier's change between two metals on one substrate": "an error of 0.44 eV, against a bar of 0.40 and 0.38 for predicting no change", "work of separation": "an error in a change of 1.04 J/m², against a bar of 0.45 and 0.54 for predicting no change"}}, "known_limit": "Against measurements of liquid metals on crystals with a gap, this method's works of separation did worse than predicting no change. They are those of ideal, clean faces, and can be many times the measured ones, above all on diamond, SiC and nitrides. Our DFT code often warns that a k-mesh, which is shifted off Γ, lacks the crystal's symmetry. For 107 bulk crystals with that warning, the HSE06 gaps were within 0.1 eV of VASP's. Its effect on the slabs is untested.", "warnings": ["Nothing tests how far the two crystals would react in time, or whether this interface could be grown. Other faces, endings or oxygen contents can give very different values."], "caution": "Some of these results are doubtful; see the notes after them.", "substrate": {"formula": "Y2Ti2O7", "space_group": "Fd-3m", "lattice_lengths_A": [10.079, 10.079, 10.079], "face": "(110)", "cells_in_the_ending": 1, "outer_planes_before_relaxing": "O₂, YTi at 0.3 Å, O₂ at 0.6 Å, Y₂Ti₂O₆ at 2.1 Å (the cut goes through a plane of O₄, and leaves it partly filled, with O₂)", "on_the_relaxed_bare_face": "each element's outermost atom lies at a depth of 0.0 Å for O, 0.3 Å for Y and 0.3 Å for Ti", "hse06_gap_eV": 4.5, "r2scan_rvv10_gap_without_spin_orbit_coupling_eV": 3.29, "spin_orbit_coupling_included": true, "bare_ionisation_energy_eV": 7.03, "bare_electron_affinity_eV": 2.53}, "film": {"formula": "Pd", "space_group": "Fm-3m", "lattice_lengths_A": [3.897, 3.897, 3.897], "face": "(111)", "cells_in_the_ending": 1, "outer_planes_before_relaxing": "Pd, Pd at 2.3 Å", "note": "The lattice lengths are the unstrained crystal's, and the bare levels the strained film's.", "bare_work_function_eV": 5.33}, "fit": "11 cells of Pd(111) on 1 of Y₂Ti₂O₇(110), with [2-31] along [1-10], in 71.8 Å² and 198 atoms; the film is strained by +2.9% and −3.5% in the plane and +0.5% along its normal", "values": {"electron_barrier_eV": 1.54, "hole_barrier_eV": 2.96, "work_of_separation_J_per_m2": 0.96, "shortest_distance_across_A": 2.05, "interface_dipole_eV": 1.25}, "standard_errors": {}, "definitions": {"electron_barrier_eV": "The substrate's conduction edge less the Fermi level.", "hole_barrier_eV": "The Fermi level less the substrate's valence edge.", "work_of_separation_J_per_m2": "The energy to part the interface into two relaxed slabs, with the film still strained.", "shortest_distance_across_A": "The shortest distance between an atom of the substrate and one of the film.", "interface_dipole_eV": "How far joining raises the film's levels against the substrate's, from where a common vacuum level puts them."}, "search": ["the learned potential PET-MAD, with D3's dispersion, relaxed 32 placings, and has a work of separation of 1.08 J/m² for this one", "Y₂Ti₂O₇ ends, before relaxing and in one cell of its face, in O₂, YTi at 0.3 Å, O₂ at 0.6 Å, Y₂Ti₂O₆ at 2.1 Å (the cut goes through a plane of O₄, and leaves it partly filled, with O₂)"], "other_endings": [], "bonding": "shortest distance across 2.05 Å (Pd–O, the film's atom first); contacts within 1.17 times their covalent radii and 0.7 Å of both atoms' shortest: Pd–O 2.8 per nm² at 2.05–2.11 Å, Pd–Y 1.4 per nm² at 2.64 Å, Pd–Ti 2.8 per nm² at 2.67–2.68 Å", "structure": {"cell_A": [[7.127, 0.0, 0.0], [0.0, 10.079, 0.0], [0.0, 0.0, 48.0]], "symbols": "O O Y Ti O O Y Y Ti Ti O O O O O O O O O O Y Y Ti Ti O O O O Y Y Ti Ti O O O O O O O O O O Y Y Ti Ti O O O O Y Y Ti Ti O O O O O O O O O O Y Y Ti Ti O O O O Y Y Ti Ti O O O O O O O O O O Y Y Ti Ti O O O O Y Y Ti Ti O O O O O O O O O O Y Y Ti Ti O O O O Y Y Ti Ti O O O O O O O O Y Ti O O Pd Pd Pd Pd Pd Pd Pd Pd Pd Pd Pd Pd Pd Pd Pd Pd Pd Pd Pd Pd Pd Pd Pd Pd Pd Pd Pd Pd Pd Pd Pd Pd Pd Pd Pd Pd Pd Pd Pd Pd Pd Pd Pd Pd Pd Pd Pd Pd Pd Pd Pd Pd Pd Pd Pd Pd Pd Pd Pd Pd Pd Pd Pd Pd Pd Pd", "substrate_atoms": 132, "positions_from_the_learned_potential_A": [[2.0, 2.58, 6.53], [5.12, 2.58, 6.53], [7.13, 4.03, 6.85], [3.56, 3.56, 6.88], [4.97, 5.07, 7.07], [2.16, 5.07, 7.07], [5.33, 1.36, 8.51], [1.79, 1.36, 8.51], [5.26, 6.15, 8.56], [1.87, 6.15, 8.56], [7.13, 2.78, 8.54], [3.56, 0.15, 8.47], [3.56, 7.02, 8.46], [0.0, 5.93, 8.15], [3.56, 3.02, 8.6], [7.13, 9.93, 8.42], [5.13, 5.03, 9.99], [5.68, 7.64, 9.82], [1.45, 7.65, 9.82], [2.0, 5.03, 9.99], [3.56, 8.76, 10.01], [0.0, 3.65, 10.5], [3.56, 3.73, 10.46], [7.13, 8.95, 9.99], [2.12, 2.55, 10.66], [1.44, 0.04, 10.62], [5.68, 0.04, 10.62], [5.01, 2.55, 10.66], [1.72, 6.45, 12.06], [5.4, 6.45, 12.06], [1.8, 1.18, 12.1], [5.35, 1.18, 12.1], [3.56, 7.64, 12.0], [7.13, 5.1, 12.12], [0.0, 2.08, 12.11], [3.57, 0.52, 12.13], [7.13, 8.04, 12.06], [3.56, 4.65, 12.06], [1.46, 0.0, 13.54], [2.1, 2.52, 13.54], [5.02, 2.52, 13.54], [5.67, 0.0, 13.54], [7.13, 3.78, 13.86], [3.56, 8.82, 13.86], [0.0, 8.82, 13.86], [3.56, 3.78, 13.86], [5.67, 7.56, 14.18], [5.02, 5.04, 14.18], [2.1, 5.04, 14.18], [1.46, 7.56, 14.18], [5.35, 1.26, 15.64], [1.78, 1.26, 15.64], [5.35, 6.3, 15.64], [1.78, 6.3, 15.64], [7.13, 2.52, 15.64], [3.56, 0.0, 15.64], [3.56, 7.11, 15.64], [0.0, 5.49, 15.64], [3.56, 2.97, 15.64], [0.0, 9.63, 15.64], [5.02, 5.04, 17.11], [5.67, 7.56, 17.11], [1.46, 7.56, 17.11], [2.1, 5.04, 17.11], [3.56, 8.82, 17.43], [0.0, 3.78, 17.43], [3.56, 3.78, 17.43], [0.0, 8.82, 17.43], [2.1, 2.52, 17.75], [1.46, 0.0, 17.75], [5.67, 0.0, 17.75], [5.02, 2.52, 17.75], [1.78, 6.3, 19.21], [5.35, 6.3, 19.21], [1.78, 1.26, 19.21], [5.35, 1.26, 19.21], [3.56, 7.56, 19.21], [0.0, 5.04, 19.21], [0.0, 2.07, 19.21], [3.56, 0.45, 19.21], [0.0, 8.01, 19.21], [3.56, 4.59, 19.21], [1.46, 0.0, 20.67], [2.1, 2.52, 20.67], [5.02, 2.52, 20.67], [5.67, 0.0, 20.67], [0.0, 3.78, 20.99], [3.56, 8.82, 20.99], [0.0, 8.82, 20.99], [3.56, 3.78, 20.99], [5.67, 7.56, 21.31], [5.02, 5.04, 21.31], [2.1, 5.04, 21.31], [1.46, 7.56, 21.31], [5.31, 1.37, 22.73], [1.85, 1.41, 22.77], [5.35, 6.24, 22.74], [1.77, 6.23, 22.74], [7.13, 2.59, 22.84], [3.57, 0.05, 22.73], [3.56, 7.11, 22.74], [7.13, 5.54, 22.74], [3.57, 3.0, 22.79], [7.11, 9.7, 22.81], [5.01, 5.09, 24.24], [5.68, 7.59, 24.18], [1.44, 7.59, 24.19], [2.12, 5.09, 24.24], [3.56, 8.68, 24.35], [7.12, 3.74, 24.8], [3.56, 3.92, 24.83], [7.13, 8.76, 24.42], [2.09, 2.61, 24.99], [1.6, 0.0, 24.86], [5.54, 10.08, 24.91], [5.03, 2.61, 25.03], [1.78, 6.35, 26.31], [5.34, 6.36, 26.32], [1.71, 1.17, 26.25], [5.42, 1.19, 26.27], [3.56, 7.77, 26.28], [7.12, 5.17, 26.38], [0.0, 2.0, 26.41], [3.56, 1.01, 26.73], [7.11, 8.08, 26.27], [3.56, 4.85, 26.43], [1.38, 10.08, 27.72], [5.71, 0.06, 27.84], [3.53, 9.14, 27.98], [7.11, 8.7, 28.0], [5.55, 7.54, 28.3], [1.57, 7.51, 28.27], [6.39, 1.93, 41.47], [0.25, 0.74, 39.21], [1.25, 9.61, 36.99], [6.12, 2.0, 34.73], [7.1, 0.81, 32.49], [5.51, 0.52, 30.1], [1.21, 3.76, 41.47], [2.2, 2.57, 39.21], [3.19, 1.36, 36.99], [0.94, 3.83, 34.73], [1.92, 2.63, 32.49], [0.33, 2.35, 30.18], [3.8, 2.85, 41.47], [4.79, 1.65, 39.21], [5.78, 0.45, 36.99], [3.54, 2.9, 34.72], [4.54, 1.67, 32.43], [2.92, 1.45, 30.23], [0.56, 6.51, 41.47], [1.55, 5.32, 39.21], [2.54, 4.11, 36.99], [0.31, 6.56, 34.73], [1.29, 5.37, 32.43], [6.81, 5.04, 30.18], [3.15, 5.59, 41.47], [4.14, 4.4, 39.21], [5.13, 3.2, 36.99], [2.89, 5.62, 34.76], [3.88, 4.42, 32.48], [2.27, 4.15, 30.16], [5.74, 4.68, 41.47], [6.73, 3.48, 39.21], [0.6, 2.28, 36.99], [5.48, 4.73, 34.75], [6.47, 3.54, 32.47], [4.87, 3.23, 30.17], [7.04, 9.26, 41.47], [0.9, 8.07, 39.21], [1.89, 6.86, 36.99], [6.79, 9.32, 34.75], [0.65, 8.11, 32.49], [6.11, 7.78, 30.3], [2.5, 8.34, 41.47], [3.49, 7.15, 39.21], [4.49, 5.95, 36.99], [2.25, 8.4, 34.77], [3.23, 7.14, 32.59], [1.64, 6.88, 30.2], [5.1, 7.43, 41.47], [6.08, 6.23, 39.21], [7.08, 5.03, 36.99], [4.84, 7.48, 34.78], [5.83, 6.26, 32.53], [4.21, 5.93, 30.25], [1.86, 1.01, 41.47], [2.84, 9.9, 39.21], [3.84, 8.69, 36.99], [1.57, 1.1, 34.78], [2.54, 10.01, 32.62], [0.99, 9.7, 30.3], [4.45, 0.1, 41.47], [5.44, 8.98, 39.21], [6.43, 7.78, 36.99], [4.19, 0.17, 34.77], [5.21, 9.03, 32.58], [3.54, 8.76, 30.57]], "relaxed_positions_A": [[2.0, 2.58, 6.53], [5.12, 2.58, 6.53], [7.13, 4.03, 6.85], [3.56, 3.56, 6.88], [4.97, 5.07, 7.07], [2.16, 5.07, 7.07], [5.33, 1.36, 8.51], [1.79, 1.36, 8.51], [5.26, 6.15, 8.56], [1.87, 6.15, 8.56], [7.13, 2.78, 8.54], [3.56, 0.15, 8.47], [3.56, 7.02, 8.46], [0.0, 5.93, 8.15], [3.56, 3.02, 8.6], [7.13, 9.93, 8.42], [5.13, 5.03, 9.99], [5.68, 7.64, 9.82], [1.45, 7.65, 9.82], [2.0, 5.03, 9.99], [3.56, 8.76, 10.01], [0.0, 3.65, 10.5], [3.56, 3.73, 10.46], [7.13, 8.95, 9.99], [2.12, 2.55, 10.66], [1.44, 0.04, 10.62], [5.68, 0.04, 10.62], [5.01, 2.55, 10.66], [1.72, 6.45, 12.06], [5.4, 6.45, 12.06], [1.8, 1.18, 12.1], [5.35, 1.18, 12.1], [3.56, 7.64, 12.0], [7.13, 5.1, 12.12], [0.0, 2.08, 12.11], [3.57, 0.52, 12.13], [7.13, 8.04, 12.06], [3.56, 4.65, 12.06], [1.46, 0.0, 13.54], [2.1, 2.52, 13.54], [5.02, 2.52, 13.54], [5.67, 0.0, 13.54], [7.13, 3.78, 13.86], [3.56, 8.82, 13.86], [0.0, 8.82, 13.86], [3.56, 3.78, 13.86], [5.67, 7.56, 14.18], [5.02, 5.04, 14.18], [2.1, 5.04, 14.18], [1.46, 7.56, 14.18], [5.35, 1.26, 15.64], [1.78, 1.26, 15.64], [5.35, 6.3, 15.64], [1.78, 6.3, 15.64], [7.13, 2.52, 15.64], [3.56, 0.0, 15.64], [3.56, 7.11, 15.64], [0.0, 5.49, 15.64], [3.56, 2.97, 15.64], [0.0, 9.63, 15.64], [5.02, 5.04, 17.11], [5.67, 7.56, 17.11], [1.46, 7.56, 17.11], [2.1, 5.04, 17.11], [3.56, 8.82, 17.43], [0.0, 3.78, 17.43], [3.56, 3.78, 17.43], [0.0, 8.82, 17.43], [2.1, 2.52, 17.75], [1.46, 0.0, 17.75], [5.67, 0.0, 17.75], [5.02, 2.52, 17.75], [1.78, 6.3, 19.21], [5.35, 6.3, 19.21], [1.78, 1.26, 19.21], [5.35, 1.26, 19.21], [3.56, 7.56, 19.21], [0.0, 5.04, 19.21], [0.0, 2.07, 19.21], [3.56, 0.45, 19.21], [0.0, 8.01, 19.21], [3.56, 4.59, 19.21], [1.46, 0.0, 20.67], [2.1, 2.52, 20.67], [5.02, 2.52, 20.67], [5.67, 0.0, 20.67], [0.0, 3.78, 20.99], [3.56, 8.82, 20.99], [0.0, 8.82, 20.99], [3.56, 3.78, 20.99], [5.67, 7.56, 21.31], [5.02, 5.04, 21.31], [2.1, 5.04, 21.31], [1.46, 7.56, 21.31], [5.31, 1.38, 22.76], [1.85, 1.4, 22.78], [5.35, 6.24, 22.75], [1.77, 6.23, 22.75], [7.13, 2.59, 22.83], [3.57, 0.05, 22.73], [3.56, 7.11, 22.74], [7.13, 5.54, 22.74], [3.57, 3.0, 22.78], [7.11, 9.68, 22.8], [5.01, 5.08, 24.23], [5.69, 7.59, 24.18], [1.44, 7.59, 24.18], [2.13, 5.08, 24.22], [3.56, 8.68, 24.35], [7.12, 3.74, 24.79], [3.57, 3.91, 24.83], [7.13, 8.76, 24.44], [2.09, 2.61, 24.96], [1.59, 0.01, 24.85], [5.55, 10.08, 24.89], [5.03, 2.61, 24.99], [1.79, 6.36, 26.31], [5.35, 6.38, 26.33], [1.71, 1.17, 26.24], [5.42, 1.18, 26.27], [3.57, 7.79, 26.28], [7.13, 5.19, 26.34], [0.01, 2.0, 26.37], [3.56, 1.0, 26.7], [7.12, 8.08, 26.27], [3.57, 4.86, 26.41], [1.39, 10.06, 27.68], [5.72, 0.05, 27.79], [3.54, 9.15, 27.99], [7.12, 8.69, 28.03], [5.56, 7.55, 28.28], [1.57, 7.5, 28.26], [6.36, 1.91, 41.51], [0.22, 0.72, 39.25], [1.21, 9.59, 37.02], [6.1, 1.98, 34.77], [7.09, 0.78, 32.53], [5.49, 0.5, 30.15], [1.17, 3.74, 41.51], [2.16, 2.55, 39.25], [3.15, 1.35, 37.02], [0.92, 3.81, 34.77], [1.91, 2.6, 32.54], [0.31, 2.33, 30.26], [3.76, 2.83, 41.51], [4.75, 1.63, 39.25], [5.75, 0.43, 37.02], [3.52, 2.88, 34.76], [4.53, 1.65, 32.5], [2.9, 1.41, 30.3], [0.53, 6.49, 41.51], [1.51, 5.3, 39.25], [2.51, 4.1, 37.02], [0.29, 6.55, 34.75], [1.27, 5.35, 32.46], [6.78, 5.02, 30.24], [3.12, 5.58, 41.51], [4.11, 4.38, 39.25], [5.1, 3.18, 37.02], [2.86, 5.61, 34.78], [3.86, 4.4, 32.54], [2.26, 4.11, 30.25], [5.71, 4.66, 41.51], [6.7, 3.47, 39.25], [0.56, 2.26, 37.02], [5.46, 4.72, 34.79], [6.45, 3.52, 32.52], [4.85, 3.22, 30.25], [7.0, 9.24, 41.51], [0.87, 8.05, 39.25], [1.86, 6.84, 37.02], [6.77, 9.3, 34.79], [0.64, 8.09, 32.51], [6.1, 7.76, 30.31], [2.47, 8.33, 41.51], [3.46, 7.13, 39.25], [4.45, 5.93, 37.02], [2.22, 8.38, 34.8], [3.22, 7.12, 32.62], [1.64, 6.86, 30.21], [5.06, 7.41, 41.51], [6.05, 6.22, 39.25], [7.04, 5.01, 37.02], [4.82, 7.46, 34.81], [5.81, 6.24, 32.56], [4.18, 5.91, 30.29], [1.82, 1.0, 41.51], [2.81, 9.88, 39.25], [3.8, 8.68, 37.02], [1.55, 1.08, 34.81], [2.54, 9.98, 32.66], [0.97, 9.69, 30.32], [4.41, 0.08, 41.51], [5.4, 8.96, 39.25], [6.39, 7.76, 37.02], [4.17, 0.15, 34.81], [5.2, 9.01, 32.61], [3.54, 8.73, 30.6]], "largest_force_eV_per_A": 0.066}, "notes_on_the_results": {"warnings": ["Y₂Ti₂O₇'s bare levels, and so the dipole, are those of its partly filled plane, and may be far from a real surface's. So may the line-up, where the crystals hardly bond."]}, "run_times": ["structure search with the learned potential PET-MAD and D3 (198 atoms): 358 s on 16 vCPUs (Intel Xeon).", "r²SCAN+rVV10 potentials and edges of a bulk crystal in our DFT code (22 atoms): 8 s on 16 vCPUs (AMD EPYC).", "HSE06 band edges of a bulk crystal in our DFT code (22 atoms): 8 s on 60 vCPUs (AMD EPYC).", "r²SCAN+rVV10 relaxation of a slab in our DFT code, 3 runs (66 to 198 atoms): 30 to 1,541 s each on 16 vCPUs (AMD EPYC, Intel Xeon).", "r²SCAN+rVV10 single point of a slab in our DFT code (198 atoms): 737 s on 60 vCPUs (Intel Xeon).", "r²SCAN+rVV10 single point of a slab in our DFT code, 2 runs (66 to 132 atoms): 434 to 679 s each on 16 vCPUs (Intel Xeon)."]}